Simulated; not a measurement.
{"property": "energy of slip along a plane", "host": "GaP", "host_structure": "wurtzite", "slip": "slip by 1/3[-1 2 -1 0] on (1 0 -1 0), between its closer planes", "series": ["The slip by 1/3[-1 2 -1 0] on (1 0 -1 0), between its closer planes in wurtzite crystals", "Slip in wurtzite GaP"], "definition": "It's the generalised stacking-fault energy: the excess over the perfect crystal, for each unit of area, as the crystal above a plane slips on that below. Its highest value is the unstable fault energy, and isn't a dislocation's Peierls barrier. On the straight path the atoms and the cell relax only along the normal. Its second half mirrors its first. On the free path they also relax sideways, at right angles to the vector. No atom relaxes along the vector, and the plane keeps its smallest cell, so a lower route may exist. Where the plane has unlike gaps between its layers of atoms, the curve is for one of them, which the structure shows.", "method": "r²SCAN, with plane waves and PAW, in a leaning periodic cell of 28 atoms with no vacuum, and one slip plane in its 23 Å. The learned potential PET-MAD mapped 143 shifts, up to 1.3 Å to either side of the straight path. Its lowest route gave the free path's starts. The plane waves faded out smoothly about a cutoff of 360 eV, with Gaussian smearing of 0.05 eV, and energies are taken to zero width. It was relaxed on 7×4×1 k-points, and its energy is on 12×7×1. The DFT code's search for lower electronic states ran on each final structure, and included magnetic ones. HSE06, PBEsol and LDA repeated the highest points as single points on r²SCAN's structures, at 300, 300 and 300 eV. The structures were scaled by 0.997 for PBEsol and 0.989 for LDA, which brings the pure host to that functional's own volume. HSE06 took the coarser mesh, and its energies add r²SCAN's change from that to the finer one. There is no spin–orbit coupling, and no vibration or temperature. Neighbours are listed out to 2.88 Å, or to 1.22 times the nearest one's distance if that is more.", "known_errors": "The energy of slip hasn't been checked against measurements. Cells half as long again moved six curves' tops by 0.3% on average. A search on a wider grid, with about four times the points, found no lower unbroken path for any of 20 curves drawn at random.", "geometry_r2SCAN": {"vector_in_the_printed_cells_ang": [-3.842, 0.0, 0.0], "its_length_ang": 3.842, "gap_between_the_atomic_planes_ang": 1.109}, "straight_path": {"highest_energy_mJ_per_m2": {"r2SCAN": 2015, "HSE06": 2061, "PBEsol": 1977, "LDA": 2057}, "agreement": "The methods agree on the sign. They span 84, or 4% of their mean size.", "its_share_of_the_vector": 0.5, "steepest_slope_r2SCAN_GPa": 25.24, "curve_r2SCAN": {"share_of_the_vector": [0.071, 0.143, 0.214, 0.286, 0.357, 0.429, 0.5], "energy_mJ_per_m2": [377, 1048, 1534, 1807, 1940, 1998, 2015], "restoring_stress_GPa": [23.59, 22.23, 13.34, 7.04, 3.09, 1.23, 0.0], "expansion_along_the_normal_ang": [0.11, 0.31, 0.5, 0.64, 0.74, 0.79, 0.81], "gap_on_the_mesh_eV": [1.7, 1.18, 0.62, 0.08, 0.0, 0.0, 0.0], "shortest_distance_across_the_plane_ang": ["Ga–P 2.21", "P–Ga 2.17", "Ga–P 2.18", "P–Ga 2.18", "Ga–P 2.19", "Ga–P 2.19", "Ga–P 2.19"]}, "at_the_highest_point_r2SCAN": {"on_the_coarser_mesh_mJ_per_m2": 2022, "nearest_inequivalent_atoms": [{"element": "P", "height_ang": -4.28, "neighbours_ang": "1 Ga at 2.355, 2 Ga at 2.362, 1 Ga at 2.369", "bader_charge_e": -0.92}, {"element": "Ga", "height_ang": -4.27, "neighbours_ang": "3 P at 2.359, 1 P at 2.369", "bader_charge_e": 0.93}, {"element": "Ga", "height_ang": -3.17, "neighbours_ang": "1 P at 2.292, 2 P at 2.362, 1 P at 2.369", "bader_charge_e": 0.96}, {"element": "P", "height_ang": -3.15, "neighbours_ang": "1 Ga at 2.298, 2 Ga at 2.360, 1 Ga at 2.369", "bader_charge_e": -0.9}, {"element": "P", "height_ang": -1.02, "neighbours_ang": "1 Ga at 2.189, 1 Ga at 2.292, 1 Ga at 2.369", "bader_charge_e": -0.89}, {"element": "Ga", "height_ang": -1.0, "neighbours_ang": "1 P at 2.189, 1 P at 2.298, 1 P at 2.369", "bader_charge_e": 0.82}], "cell_ang": [[3.842, 0.0, 0.0], [0.0, 6.338, 0.0], [0.0, 0.0, 24.102]], "atoms_ang": ["Ga 0.000 3.159 0.568", "P 0.000 0.790 0.581", "Ga 0.000 6.328 2.799", "P 0.000 3.959 2.785", "Ga 1.921 3.159 3.898", "P 1.921 0.790 3.912", "Ga 1.921 6.328 6.129", "P 1.921 3.959 6.112", "Ga 0.000 3.159 7.230", "P 0.000 0.790 7.241", "Ga 0.000 6.328 9.395", "P 0.000 3.959 9.377", "Ga 0.000 3.159 11.415", "P 0.000 0.790 11.433", "Ga 0.000 6.328 13.581", "P 0.000 3.959 13.569", "Ga 1.921 3.159 14.681", "P 1.921 0.790 14.698", "Ga 1.921 6.328 16.913", "P 1.921 3.959 16.898", "Ga 0.000 3.159 18.011", "P 0.000 0.790 18.025", "Ga 0.000 6.328 20.242", "P 0.000 3.959 20.230", "Ga 1.921 3.159 21.341", "P 1.921 0.790 21.353", "Ga 1.921 6.328 23.571", "P 1.921 3.959 23.559"]}}, "free_path": {"highest_energy_mJ_per_m2": {"r2SCAN": 1782, "HSE06": 1820, "PBEsol": 1784, "LDA": 1864}, "agreement": "The methods agree on the sign. They span 82, or 5% of their mean size.", "its_share_of_the_vector": 0.5, "curve_r2SCAN": {"share_of_the_vector": [0.071, 0.143, 0.214, 0.286, 0.357, 0.429, 0.5, 0.571, 0.643, 0.714, 0.786, 0.857, 0.929], "energy_mJ_per_m2": [369, 994, 1419, 1637, 1735, 1772, 1782, 1772, 1735, 1637, 1419, 994, 369], "restoring_stress_GPa": [22.66, 19.97, 11.17, 5.32, 2.12, 0.78, 0.0, -0.78, -2.12, -5.32, -11.18, -19.97, -22.66], "expansion_along_the_normal_ang": [0.09, 0.27, 0.43, 0.56, 0.65, 0.69, 0.71, 0.69, 0.65, 0.56, 0.43, 0.27, 0.09], "move_to_the_side_ang": [0.0, 0.0, 0.0, 0.0, 0.0, 0.0, 0.0, 0.0, 0.0, 0.0, 0.0, 0.0, 0.0], "gap_on_the_mesh_eV": [1.7, 1.23, 0.68, 0.18, 0.0, 0.0, 0.0, 0.0, 0.0, 0.18, 0.68, 1.23, 1.7], "shortest_distance_across_the_plane_ang": ["P–Ga 2.22", "Ga–P 2.19", "P–Ga 2.20", "P–Ga 2.20", "P–Ga 2.21", "P–Ga 2.21", "P–Ga 2.21", "P–Ga 2.21", "P–Ga 2.21", "P–Ga 2.20", "P–Ga 2.20", "Ga–P 2.19", "P–Ga 2.22"]}, "at_the_highest_point_r2SCAN": {"on_the_coarser_mesh_mJ_per_m2": 1793, "nearest_inequivalent_atoms": [{"element": "P", "height_ang": -4.24, "neighbours_ang": "1 Ga at 2.350, 1 Ga at 2.358, 2 Ga at 2.364", "bader_charge_e": -0.92}, {"element": "Ga", "height_ang": -4.21, "neighbours_ang": "1 P at 2.358, 1 P at 2.363, 2 P at 2.373", "bader_charge_e": 0.93}, {"element": "Ga", "height_ang": -3.11, "neighbours_ang": "1 P at 2.300, 1 P at 2.349, 2 P at 2.364", "bader_charge_e": 0.96}, {"element": "P", "height_ang": -3.09, "neighbours_ang": "1 Ga at 2.313, 1 Ga at 2.349, 2 Ga at 2.373", "bader_charge_e": -0.92}, {"element": "P", "height_ang": -0.99, "neighbours_ang": "1 Ga at 2.194, 1 Ga at 2.206, 1 Ga at 2.300", "bader_charge_e": -0.89}, {"element": "Ga", "height_ang": -0.97, "neighbours_ang": "1 P at 2.194, 1 P at 2.206, 1 P at 2.313", "bader_charge_e": 0.84}], "cell_ang": [[3.842, 0.0, 0.0], [0.0, 6.338, 0.0], [0.0, 0.0, 24.003]], "atoms_ang": ["Ga 0.000 3.159 0.625", "P 0.000 0.790 0.645", "Ga 0.000 6.325 2.865", "P 0.000 3.957 2.841", "Ga 1.921 3.164 3.953", "P 1.921 0.790 3.980", "Ga 1.921 6.307 6.196", "P 1.921 3.949 6.168", "Ga 0.000 3.156 7.295", "P 0.000 0.807 7.309", "Ga 0.000 6.242 9.439", "P 0.000 4.049 9.414", "Ga 0.000 3.074 11.394", "P 0.000 0.880 11.418", "Ga 0.000 6.325 13.538", "P 0.000 3.976 13.523", "Ga 1.921 3.138 14.637", "P 1.921 0.780 14.664", "Ga 1.921 6.333 16.879", "P 1.921 3.960 16.853", "Ga 0.000 3.156 17.968", "P 0.000 0.788 17.991", "Ga 0.000 6.328 20.208", "P 0.000 3.959 20.188", "Ga 1.921 3.159 21.299", "P 1.921 0.789 21.317", "Ga 1.921 6.327 23.537", "P 1.921 3.958 23.518"]}}, "perfect_crystal_r2SCAN": {"space_group": "P6_3mc (186)", "unstrained_cell_to_which_the_indices_refer": {"a_ang": 3.842, "b_ang": 3.842, "c_ang": 6.338, "alpha": 90.0, "beta": 90.0, "gamma": 120.0}, "bulk_modulus_at_fixed_shape_and_sites_GPa": 88, "unstrained_gap_eV": 1.74, "atoms": [{"element": "Ga", "neighbours_ang": "3 P at 2.358, 1 P at 2.369", "bader_charge_e": 0.93}, {"element": "P", "neighbours_ang": "3 Ga at 2.358, 1 Ga at 2.369", "bader_charge_e": -0.93}]}, "run_times": ["r²SCAN relaxation of the perfect crystal, in the DFT code (4 atoms): 10 s on 8 vCPUs (AMD EPYC).", "a search of paths of slip on the learned potential PET-MAD (16 atoms): 25 s on 16 vCPUs (AMD EPYC).", "r²SCAN single points of the perfect crystal, in the DFT code (28 atoms): 49 s on 8 vCPUs (AMD EPYC).", "r²SCAN relaxations and single points along a slip, in the DFT code, 20 runs (28 atoms): 35 to 79 s each on 16 vCPUs (AMD EPYC).", "HSE06 single points on r²SCAN's structures, in the DFT code (28 atoms): 551 s on 16 vCPUs (AMD EPYC 9755).", "PBEsol search for the perfect crystal's volume, in the DFT code (4 atoms): 21 s on 8 vCPUs (Intel Xeon).", "PBEsol single points on r²SCAN's structures, in the DFT code (28 atoms): 72 s on 16 vCPUs (AMD EPYC 9755).", "LDA search for the perfect crystal's volume, in the DFT code (4 atoms): 18 s on 8 vCPUs (Intel Xeon).", "LDA single points on r²SCAN's structures, in the DFT code (28 atoms): 73 s on 16 vCPUs (AMD EPYC 9755)."]}